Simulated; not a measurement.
{"formula": "GeIrS", "space_group": "P2_1/c", "property": "Bader charges", "method": {"name": "r²SCAN, with Bader's analysis of the density", "program": "our DFT code", "known_error": "In our tests on over 100 crystals, our DFT code's and VASP's mean charges of an element differed by 0.01 e in the median, and by about 0.3 e at most, in perchlorates, where our DFT code's match a calculation with all the electrons."}, "notes": ["A Bader charge is not an oxidation state: in a salt it's usually smaller, and in an alloy it also counts how the atoms share the space.", "Our own script averages the atoms' charges, and gives any maximum of the density on a bond between two like atoms of a non-metal or metalloid to those atoms.", "The values leave out spin–orbit coupling."], "structure": {"cell": {"a": 5.955, "b": 5.985, "c": 6.099, "beta": 112.92}, "sites": [["Ge", "4e", 0.1631, 0.1347, 0.3194], ["Ir", "4e", 0.2376, 0.5028, 0.2111], ["S", "4e", 0.3406, 0.6169, 0.6289]], "relaxed_in": "r²SCAN", "starting_structure": "a guess, made by putting other elements into a known structure and scaling its cell"}, "values": {"mean_charges_e": {"Ge": 0.76, "Ir": -0.18, "S": -0.57}, "mean_basin_volumes_Å3": {"Ge": 14.1, "Ir": 18.1, "S": 17.9}}, "ground_state": {"method": "r²SCAN", "program": "our DFT code", "energy_above_hull_meV_per_atom": 0, "magnetic_order": "none"}, "notes_on_the_results": {"notes": ["The remaining notes are on the crystal's structure and ground state.", "At its size, the gap in r²SCAN is typically 20 to 40% too narrow, by our tests, and can be under half the real one."]}, "run_times": {"this_property": ["Our DFT code, r²SCAN single point with Bader charges (12 atoms, 192 k-points): 42 s on 4 vCPUs (AMD EPYC)."]}}